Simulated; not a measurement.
{"formula": "La6CrGe2Se14", "space_group": "P1", "property": "orbital make-up of the electronic states", "method": {"name": "r²SCAN+rVV10, with Löwdin's projections of the states", "program": "our DFT code", "known_error": "In our tests on 61 crystals, our DFT code and VASP agreed within 0.05 eV on a centre and 1 point on a share nine times in ten, but another choice of orbitals often changes a share by 10 to 60% of itself, and typically moves a centre by 0.1 eV, or by 0.3 for an early metal's d and 0.7 for a metal's p."}, "notes": ["Our DFT code projects the states on free atoms' orbitals, made orthogonal by Löwdin's method, and our own script averages over energy, so counts and shares are approximate.", "A shell's centre is the mean energy of the middle 80% of its filled states, over all its element's atoms, and its marks are the means around their 10% and 90% points. Its count includes its share of the bonds, so a formally empty shell has one too.", "Energies are from the valence-band top, and states are counted down to −12 eV, or −17 for La 5d, Cr 3d, Ge 4s, Ge 4p and Se 4p. A shell may have gaps between its marks, so its centre is a mean and needn't be a level. Weight in a distant band can pull a mark far out, and the centre too.", "The shares of the highest filled and the lowest empty state are means over any states that are degenerate with them. Those within 0.3 eV can differ, since a flatter band nearby can outweigh that state.", "The rest of the states lies in shells that aren't named, such as most elements' outer s, or in no orbital, as between the atoms. Most metals' empty p shells aren't projected on, so their neighbours' counts and shares take in part of that weight.", "The d shell of La is wide enough to take in part of the neighbours' states, so its weight in the filled states can be too high.", "The f shell of La is empty in the free atom, so its count is mixed in from other states, and its weight in the filled states depends much on the projection.", "r²SCAN puts the empty f levels of La too low, so their share of the lowest empty states can be too high.", "These states are calculated without spin–orbit coupling, which would split Se 4p.", "The remaining notes are on the crystal's structure and ground state.", "Without a U, the gap in r²SCAN+rVV10 of a compound with moments on an open d shell can be several times too narrow.", "r²SCAN+rVV10 can choose the wrong magnetic order, or give one to a crystal that really has none."], "caution": "The crystal's structure or ground state is in some doubt; see the notes after the results.", "structure": {"cell": {"a": 6.095, "b": 10.625, "c": 10.753, "alpha": 119.24, "beta": 90.44, "gamma": 90.03}, "sites": [["La", "1a", 0, 0, 0], ["La", "1a", 0.0016, 0.4183, 0.507], ["La", "1a", 0.0048, 0.9001, 0.4129], ["La", "1a", 0.4967, 0.1276, 0.7677], ["La", "1a", 0.4983, 0.6458, 0.8637], ["La", "1a", 0.5013, 0.5423, 0.2745], ["Cr", "1a", 0.7329, 0.7721, 0.636], ["Ge", "1a", 0.0817, 0.4421, 0.9703], ["Ge", "1a", 0.5885, 0.1033, 0.3047], ["Se", "1a", 0.2081, 0.1075, 0.3083], ["Se", "1a", 0.2303, 0.3564, 0.7391], ["Se", "1a", 0.2334, 0.6757, 0.1146], ["Se", "1a", 0.2346, 0.289, 0.0501], ["Se", "1a", 0.4844, 0.9394, 0.8988], ["Se", "1a", 0.5012, 0.8567, 0.4837], ["Se", "1a", 0.5027, 0.5334, 0.5502], ["Se", "1a", 0.7018, 0.4376, 0.9669], ["Se", "1a", 0.737, 0.87, 0.161], ["Se", "1a", 0.7391, 0.1896, 0.5359], ["Se", "1a", 0.7387, 0.2538, 0.2214], ["Se", "1a", 0.9658, 0.0102, 0.7275], ["Se", "1a", 0.9659, 0.6852, 0.7875], ["Se", "1a", 0.9828, 0.6067, 0.3754]], "relaxed_in": "r²SCAN+rVV10", "starting_structure": "a guess, made by putting other elements into another crystal's structure, and relaxing or resizing it with learned potentials"}, "values": {"filled_shells": {"La 5d": {"electrons_per_atom": 1.8, "centre_eV": null, "lower_mark_eV": null, "upper_mark_eV": -2.1}, "La 4f": {"electrons_per_atom": 0.2, "centre_eV": -2.44, "lower_mark_eV": -3.9, "upper_mark_eV": -1.4}, "Cr 3d": {"electrons_per_atom": 4.7, "centre_eV": -2.01, "lower_mark_eV": -3.9, "upper_mark_eV": -0.5}, "Ge 4s": {"electrons_per_atom": 1.3, "centre_eV": -10.61, "lower_mark_eV": -14.9, "upper_mark_eV": -7.6}, "Ge 4p": {"electrons_per_atom": 2.2, "centre_eV": null, "lower_mark_eV": null, "upper_mark_eV": -3.4}, "Se 4p": {"electrons_per_atom": 4.5, "centre_eV": -3.22, "lower_mark_eV": -5.1, "upper_mark_eV": -1.8}}, "shares_within_0.3_eV_of_the_valence_band_top_percent": {"Cr 3d": 52, "Se 4p": 33, "La 5d": 6, "La 4f": 3, "Ge 4s": 1, "the rest": 4}, "shares_within_0.3_eV_of_the_conduction_band_bottom_percent": {"Se 4p": 30, "Cr 3d": 22, "La 5d": 18, "Ge 4s": 13, "La 4f": 9, "Ge 4p": 1, "the rest": 7}, "shares_of_the_highest_filled_state_percent": {"Cr 3d": 49, "Se 4p": 36, "La 5d": 6, "La 4f": 3, "Ge 4s": 1, "the rest": 5}, "shares_of_the_lowest_empty_state_percent": {"Cr 3d": 37, "Se 4p": 24, "La 5d": 21, "Ge 4s": 6, "La 4f": 6, "Ge 4p": 1, "the rest": 5}, "other_spins_edge_below_the_valence_band_top_eV": 1.09, "other_spins_edge_above_the_conduction_band_bottom_eV": 0.07, "top_and_bottom_have_opposite_spins": false}, "ground_state": {"method": "r²SCAN+rVV10", "program": "our DFT code", "energy_above_hull_meV_per_atom": 6, "magnetic_order": "ferromagnetic", "kind_of_order_is_decided_in_this_method": false}, "notes_on_the_results": {"notes": ["Part of La 5d lies far down, among the s bands, which pull its lower mark down to −12.0 eV, and can pull its centre too, which comes out at −4.18 eV, so neither is given as a value.", "Part of Ge 4p lies far down, among the s bands, which pull its lower mark down to −13.7 eV, and can pull its centre too, which comes out at −6.71 eV, so neither is given as a value.", "The remaining notes are on the crystal's structure and ground state.", "The crystal's relaxation began in space group P3 with 23 atoms in the primitive cell, and didn't keep that symmetry.", "The magnetic order is undecided, since the lowest states are too close to rank with confidence."]}, "run_times": {"this_property": ["Our DFT code, r²SCAN+rVV10 single point with density of states (23 atoms, 60 k-points, 324-point k-mesh for the density of states, spin-polarised): 10 min on 16 vCPUs (AMD EPYC)."]}}